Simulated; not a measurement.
{"series": "Paramagnetic pairs with P on a site of Ge in quartz-type GeO₂, at the charge +1", "what_changes": "its partner (a small v is a vacancy)", "about": "These values are gathered from the members' own records, and the series may have further members that aren't given here. A pair of members is compared in the methods that have both. The methods disagree on it if two put it in opposite orders, each by more than any stated margin, and it's otherwise too close to tell if one is within that margin. Signs are counted likewise. A percentage is null where the mean size is within the margin. Agreement between methods doesn't show that they're right.", "quantities": [{"quantity": "the principal hyperfine coupling of ⁷³Ge, for the shell and along the axis where it's largest in HSE06, in MHz", "methods_and_checks": ["These are calculated by DFT in VASP, in HSE06, a dielectric-dependent PBE0, r²SCAN and PBEsol, all at HSE06's static structure, with no spin–orbit coupling. Even in the hybrids, a small isotropic part can be off by tens of per cent or more for that reason, as each record's tests on radicals show. Each cell has one k-point. For the same spin density a coupling goes as 1/S. Against measured couplings, HSE06's median error in size was 7% for nuclei other than transition-metal guests' own, which passed our check, and 39% for those, which missed it: d³ and d⁵ ions were too small, and the d⁷ and d⁸ ions of Co, Ni and Cu too large."], "members": [{"member": "Al_Ge, S = 1/2", "HSE06": 13.9, "DD-PBE0": 14.5, "r²SCAN": 13.3, "PBEsol": 11.2}, {"member": "Y_Ge, S = 1/2", "note": "perhaps not the lowest state", "HSE06": 20.9, "DD-PBE0": 21.4, "r²SCAN": 20.8, "PBEsol": 19.3}], "agreement": {"margin": 1.0, "all methods": {"on_each_member's_sign": {"agree": 2, "disagree": 0}, "on_each_pair's_order": {"agree": 1, "disagree": 0}}, "DD-PBE0 against HSE06": {"on_each_member's_sign": {"agree": 2, "disagree": 0}, "on_each_pair's_order": {"agree": 1, "disagree": 0}, "mean_difference": 0.55, "mean_absolute_difference_as_percent_of_the_mean_size": 3.2, "mean_absolute_difference_in_changes_between_members_as_percent_of_their_mean_size": 1.4}, "r²SCAN against HSE06": {"on_each_member's_sign": {"agree": 2, "disagree": 0}, "on_each_pair's_order": {"agree": 1, "disagree": 0}, "mean_difference": -0.35, "mean_absolute_difference_as_percent_of_the_mean_size": 2.0, "mean_absolute_difference_in_changes_between_members_as_percent_of_their_mean_size": 7.1}, "PBEsol against HSE06": {"on_each_member's_sign": {"agree": 2, "disagree": 0}, "on_each_pair's_order": {"agree": 1, "disagree": 0}, "mean_difference": -2.15, "mean_absolute_difference_as_percent_of_the_mean_size": 12.4, "mean_absolute_difference_in_changes_between_members_as_percent_of_their_mean_size": 15.7}}}, {"quantity": "the principal hyperfine coupling of ¹⁷O, for the shell and along the axis where it's largest in HSE06, in MHz", "methods_and_checks": ["These are calculated by DFT in VASP, in HSE06, a dielectric-dependent PBE0, r²SCAN and PBEsol, all at HSE06's static structure, with no spin–orbit coupling. Even in the hybrids, a small isotropic part can be off by tens of per cent or more for that reason, as each record's tests on radicals show. Each cell has one k-point. For the same spin density a coupling goes as 1/S. Against measured couplings, HSE06's median error in size was 7% for nuclei other than transition-metal guests' own, which passed our check, and 39% for those, which missed it: d³ and d⁵ ions were too small, and the d⁷ and d⁸ ions of Co, Ni and Cu too large."], "members": [{"member": "Al_Ge, S = 1/2", "HSE06": -290.0, "DD-PBE0": -320.0, "r²SCAN": -283.0, "PBEsol": -178.0}, {"member": "Y_Ge, S = 1/2", "note": "perhaps not the lowest state", "HSE06": -317.0, "DD-PBE0": -329.0, "r²SCAN": -354.0, "PBEsol": -237.0}], "agreement": {"margin": 1.0, "all methods": {"on_each_member's_sign": {"agree": 2, "disagree": 0}, "on_each_pair's_order": {"agree": 1, "disagree": 0}}, "DD-PBE0 against HSE06": {"on_each_member's_sign": {"agree": 2, "disagree": 0}, "on_each_pair's_order": {"agree": 1, "disagree": 0}, "mean_difference": -21.0, "mean_absolute_difference_as_percent_of_the_mean_size": 6.9, "mean_absolute_difference_in_changes_between_members_as_percent_of_their_mean_size": 66.7}, "r²SCAN against HSE06": {"on_each_member's_sign": {"agree": 2, "disagree": 0}, "on_each_pair's_order": {"agree": 1, "disagree": 0}, "mean_difference": -15.0, "mean_absolute_difference_as_percent_of_the_mean_size": 7.2, "mean_absolute_difference_in_changes_between_members_as_percent_of_their_mean_size": 163.0}, "PBEsol against HSE06": {"on_each_member's_sign": {"agree": 2, "disagree": 0}, "on_each_pair's_order": {"agree": 1, "disagree": 0}, "mean_difference": 96.0, "mean_absolute_difference_as_percent_of_the_mean_size": 31.6, "mean_absolute_difference_in_changes_between_members_as_percent_of_their_mean_size": 118.5}}}]}